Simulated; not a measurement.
{"material": "P3₁21 BaZnO₂(01-12) on Pbam PbZrO₃(001)", "family": "junctions of semiconductors and insulators", "design": {"substrate": "PbZrO3", "film": "BaZnO2", "fit": 1}, "method": "One abrupt interface between two stoichiometric slabs in vacuum, at 0 K, with the film strained to the substrate. Indices are on the axes of each space group's standard setting. Each crystal was relaxed beforehand in r²SCAN+rVV10 in VASP. The learned potential PET-MAD ranked its faces and endings, and with D3 chose the arrangement, and but for magnetic metals and some other magnets set the film's thinning and inner displacements and each slab's far face, which DFT holds as they are. r²SCAN+rVV10 in our DFT code (PAW, 480 eV, dipole correction) relaxed up to 6 Å on each side of the interface, and the same atoms of each slab alone, for up to three pairs of endings. The values are those of the pair with the highest work of separation less the cost of its two cuts, which is the potential's less what the bare slabs gain in DFT. Band edges are those of the unstrained bulk crystals in HSE06, plus any spin–orbit shift from r²SCAN in VASP, lined up by the atoms' potentials in each slab's middle, and followed to the interface along any field there.", "check_against_measurements": {"summary": "The valence offsets were compared with published measurements on 103 pairs, whatever face was measured, and the conduction offsets on 40, many of them derived from measured gaps. They were 0.91 and 0.93 eV off (root mean square). Half of the valence offsets were within 0.38 eV, but 19 missed by over 1 eV, and the worst by 3.9 eV. Sorted afterwards, those with a face that is said to be made neutral by a partly filled plane, or with a warning of a field, did no better than predicting no change, and those with a gap of over 6 eV were about 1.2 eV off. The work and the dipole are unchecked. About a fifth of the library was added after this comparison: most of its magnets, ordered alloys and semimetals, every crystal of over 24 atoms, and those with Pr, Nd or a noble gas.", "properties": {"valence offset": {"bar": "missed, with a mean error in a change of 0.92 eV, against a bar of 0.35 and 1.76 for predicting no change", "least_change_taken_as_resolved": "0.95 eV"}, "conduction offset": {"bar": "missed, with a mean error in a change of 0.70 eV, against a bar of 0.35 and 1.42 for predicting no change", "least_change_taken_as_resolved": "0.95 eV"}}}, "warnings": ["Only those faces of PbZrO₃ that have small cells were tried, so it may have one of lower energy.", "Nothing tests how far the two crystals would react in time, or whether this interface could be grown. Other faces, endings or oxygen contents can give very different values."], "caution": "Some of these results are doubtful; see the notes after them.", "substrate": {"formula": "PbZrO3", "space_group": "Pbam", "lattice_lengths_A": [5.88, 11.804, 8.193], "face": "(001)", "cells_in_the_ending": 1, "outer_planes_before_relaxing": "O₄, Zr₄O₄ at 0.5 Å, Pb₄O₄ at 2.4 Å", "on_the_relaxed_bare_face": "each element's outermost atom lies at a depth of 0.0 Å for O, 0.4 Å for Zr and 2.2 Å for Pb", "hse06_gap_eV": 3.53, "r2scan_rvv10_gap_without_spin_orbit_coupling_eV": 3.12, "spin_orbit_coupling_included": true, "bare_ionisation_energy_eV": 5.81, "bare_electron_affinity_eV": 2.28}, "film": {"formula": "BaZnO2", "space_group": "P3_121", "lattice_lengths_A": [5.863, 5.863, 6.701], "face": "(01-12)", "cells_in_the_ending": 1, "outer_planes_before_relaxing": "O, O at 0.3 Å, Ba₃Zn₂O at 1.2 Å, ZnO at 1.5 Å (the cut goes through a plane of O₂, and leaves it partly filled, with O)", "on_the_relaxed_bare_face": "each element's outermost atom lies at a depth of 0.0 Å for O, 0.8 Å for Ba and 1.1 Å for Zn", "note": "The lattice lengths are the unstrained crystal's, and the bare levels the strained film's.", "hse06_gap_eV": 3.98, "r2scan_rvv10_gap_without_spin_orbit_coupling_eV": 2.82, "spin_orbit_coupling_included": true, "bare_ionisation_energy_eV": 6.06, "bare_electron_affinity_eV": 2.08}, "fit": "1 cell of BaZnO₂(01-12) on 1 of PbZrO₃(001), with [2-1-10] along [100], in 69.4 Å² and 204 atoms; the film is strained by +0.3% and −3.0% in the plane and +1.2% along its normal", "values": {"valence_offset_eV": -0.5, "conduction_offset_eV": -0.06, "work_of_separation_J_per_m2": 1.76, "shortest_distance_across_A": 1.98, "interface_dipole_eV": -0.26, "alignment": "between types I and II, as the two conduction edges are nearly level"}, "standard_errors": {"work_of_separation_J_per_m2": 0.03, "valence_offset_eV": 0.06, "conduction_offset_eV": 0.06, "interface_dipole_eV": 0.05}, "definitions": {"valence_offset_eV": "The film's valence edge less the substrate's.", "conduction_offset_eV": "The film's conduction edge less the substrate's.", "work_of_separation_J_per_m2": "The energy to part the interface into two relaxed slabs, with the film still strained.", "shortest_distance_across_A": "The shortest distance between an atom of the substrate and one of the film.", "interface_dipole_eV": "How far joining raises the film's levels against the substrate's, from where a common vacuum level puts them.", "standard_errors": "Rough allowances for tied endings, a field in a slab, charge in r²SCAN's bands or a semimetal's gap on the k-mesh. They aren't statistical, and leave out the method's own error."}, "search": ["the learned potential PET-MAD, with D3's dispersion, relaxed 30 placings of 3 pairs of endings, and has a work of separation of 1.80 J/m² for this one", "PbZrO₃ ends, before relaxing and in one cell of its face, in O₄, Zr₄O₄ at 0.5 Å, Pb₄O₄ at 2.4 Å", "BaZnO₂ ends, before relaxing and in one cell of its face, in O, O at 0.3 Å, Ba₃Zn₂O at 1.2 Å, ZnO at 1.5 Å (the cut goes through a plane of O₂, and leaves it partly filled, with O)", "BaZnO₂ is chiral, and the search may have laid it in either hand"], "other_endings": ["in the same DFT with PbZrO₃ ending in Zr₄O₄, O₄ at 0.5 Å, Pb₄O₄ at 2.3 Å, which ranks 0.05 J/m² behind: valence offset −0.63 eV, conduction offset −0.19 eV, dipole −0.35 eV and work of separation 1.71 J/m², with a bare ionisation energy of 5.78 eV for PbZrO₃ and Zn–O nearest across (its joined cell's furthest atom, of O, moved 1.07 Å)", "in the same DFT with PbZrO₃ ending in Pb₄O₄, Zr₄O₄ at 1.9 Å, O₄ at 2.3 Å, which ranks 1.02 J/m² behind: valence offset −1.15 eV, conduction offset −0.70 eV, dipole −0.46 eV and work of separation 0.74 J/m², with a bare ionisation energy of 5.37 eV for PbZrO₃ and O–Pb nearest across (its joined cell's furthest atom, of O, moved 0.57 Å)", "another pair of endings ties with the first, in this ranking or in the potential's alone, so its values could have come first"], "bonding": "shortest distance across 1.98 Å (O–Zr, the film's atom first); contacts within 1.17 times their covalent radii and 0.7 Å of both atoms' shortest: O–Zr 4.3 per nm² at 1.98–2.23 Å, Zn–O 2.9 per nm² at 2.01–2.15 Å, Ba–O 7.2 per nm² at 2.73–3.00 Å, Ba–Zr 1.4 per nm² at 3.38 Å", "structure": {"cell_A": [[5.88, 0.0, 0.0], [0.0, 11.804, 0.0], [0.0, 0.0, 57.6]], "symbols": "Pb Pb Pb Pb O O O O O O O O Zr Zr Zr Zr O O O O Pb Pb Pb Pb O O O O O O O O Zr Zr Zr Zr O O O O Pb Pb Pb Pb O O O O O O O O Zr Zr Zr Zr O O O O Pb Pb Pb Pb O O O O O O O O Zr Zr Zr Zr O O O O Pb Pb Pb Pb O O O O O O O O Zr Zr Zr Zr O O O O Pb Pb Pb Pb O O O O O O O O Zr Zr Zr Zr O O O O O O Zn O Ba Ba Zn Ba O Zn O O O O Zn O Ba Ba Zn Ba O Zn O O O O Zn O Ba Ba Zn Ba O Zn O O O O Zn O Ba Ba Zn Ba O Zn O O O O Zn O Ba Ba Zn Ba O Zn O O O O Zn O Ba Ba Zn Ba O Zn O O O O Zn O Ba Ba Zn Ba O Zn O O", "substrate_atoms": 120, "positions_from_the_learned_potential_A": [[0.82, 1.59, 7.03], [4.79, 10.03, 7.37], [3.76, 4.32, 7.03], [1.85, 7.67, 7.37], [1.24, 9.85, 7.33], [4.61, 2.26, 7.5], [4.18, 7.85, 7.33], [1.67, 3.64, 7.5], [0.28, 0.32, 8.92], [3.23, 5.58, 8.93], [0.26, 6.09, 9.16], [3.19, 11.62, 9.16], [4.49, 7.27, 9.3], [1.43, 4.41, 9.43], [4.36, 1.49, 9.43], [1.54, 10.44, 9.3], [5.47, 9.19, 9.44], [0.03, 3.01, 9.94], [2.97, 2.89, 9.94], [2.53, 8.52, 9.44], [1.24, 1.54, 11.42], [4.63, 10.25, 11.43], [4.18, 4.36, 11.42], [1.69, 7.46, 11.43], [1.18, 10.56, 11.36], [4.71, 1.02, 11.44], [4.12, 7.15, 11.36], [1.77, 4.88, 11.44], [0.18, 2.82, 13.2], [5.7, 8.99, 13.2], [2.76, 8.72, 13.2], [3.12, 3.09, 13.2], [1.42, 4.43, 13.47], [4.46, 7.37, 13.47], [1.52, 10.34, 13.47], [4.36, 1.47, 13.47], [0.0, 5.9, 13.65], [2.94, 0.0, 13.65], [0.0, 0.0, 13.86], [2.94, 5.9, 13.86], [1.19, 1.45, 15.52], [4.69, 10.35, 15.52], [4.13, 4.45, 15.52], [1.75, 7.35, 15.52], [1.32, 9.95, 15.52], [4.56, 1.86, 15.52], [4.26, 7.76, 15.52], [1.62, 4.04, 15.52], [0.0, 0.0, 17.17], [2.94, 5.9, 17.17], [0.0, 5.9, 17.38], [2.94, 0.0, 17.38], [4.46, 7.37, 17.56], [1.42, 4.43, 17.56], [4.36, 1.47, 17.56], [1.52, 10.34, 17.56], [5.7, 8.99, 17.83], [0.18, 2.82, 17.83], [3.12, 3.09, 17.83], [2.76, 8.72, 17.83], [1.23, 1.52, 19.61], [4.65, 10.28, 19.61], [4.17, 4.38, 19.61], [1.71, 7.42, 19.61], [1.18, 10.69, 19.61], [4.7, 1.11, 19.61], [4.12, 7.01, 19.61], [1.76, 4.79, 19.61], [0.18, 2.82, 21.4], [5.7, 8.99, 21.4], [2.76, 8.72, 21.4], [3.12, 3.09, 21.4], [1.42, 4.43, 21.66], [4.46, 7.37, 21.66], [1.52, 10.34, 21.66], [4.36, 1.47, 21.66], [0.0, 5.9, 21.84], [2.94, 0.0, 21.84], [0.0, 0.0, 22.05], [2.94, 5.9, 22.05], [1.19, 1.45, 23.71], [4.69, 10.35, 23.71], [4.13, 4.45, 23.71], [1.75, 7.35, 23.71], [1.32, 9.95, 23.71], [4.56, 1.86, 23.71], [4.26, 7.76, 23.71], [1.62, 4.04, 23.71], [0.0, 0.0, 25.37], [2.94, 5.9, 25.37], [0.07, 5.94, 25.65], [2.99, 0.0, 25.54], [4.47, 7.34, 25.75], [1.44, 4.37, 25.76], [4.4, 1.5, 25.77], [1.56, 10.38, 25.73], [5.73, 8.95, 26.06], [0.18, 2.83, 25.91], [3.16, 3.14, 25.95], [2.77, 8.71, 26.0], [1.22, 1.36, 28.27], [4.7, 10.28, 27.83], [4.2, 4.11, 27.89], [1.63, 7.42, 27.63], [1.29, 10.66, 27.74], [4.58, 1.54, 27.87], [4.06, 6.95, 27.79], [1.74, 4.68, 27.89], [0.31, 2.75, 30.14], [5.78, 8.8, 29.27], [2.85, 8.7, 29.78], [3.1, 3.08, 29.85], [1.46, 4.55, 29.85], [4.44, 7.31, 29.76], [1.44, 10.2, 29.8], [4.32, 1.37, 29.99], [5.72, 5.73, 29.96], [2.81, 0.01, 30.05], [5.8, 11.75, 29.74], [2.84, 5.88, 30.6], [1.34, 0.77, 50.57], [3.94, 8.76, 50.25], [5.52, 8.56, 49.44], [0.18, 3.28, 49.49], [2.68, 2.71, 49.79], [2.69, 10.82, 49.6], [5.34, 4.91, 49.22], [2.62, 6.88, 49.4], [0.03, 6.63, 49.23], [0.03, 1.27, 49.39], [4.26, 0.93, 48.51], [0.98, 9.18, 48.32], [3.69, 4.65, 48.13], [1.27, 1.26, 47.55], [2.98, 0.81, 46.94], [3.05, 7.28, 46.84], [5.64, 6.99, 46.59], [5.58, 3.03, 46.71], [2.25, 8.99, 46.73], [5.72, 11.05, 46.68], [3.12, 10.64, 46.57], [2.94, 5.32, 46.5], [1.25, 4.99, 45.68], [3.89, 1.48, 45.38], [0.93, 8.75, 45.18], [4.19, 5.27, 44.87], [0.02, 4.88, 44.11], [0.18, 11.41, 44.02], [2.75, 11.07, 43.94], [2.65, 7.17, 43.88], [5.18, 1.27, 43.88], [2.76, 3.27, 43.82], [0.18, 2.93, 43.73], [0.03, 9.46, 43.65], [4.19, 9.08, 42.89], [0.93, 5.59, 42.57], [3.87, 1.06, 42.35], [1.25, 9.38, 42.03], [2.96, 8.99, 41.28], [3.12, 3.72, 41.19], [5.69, 3.38, 41.1], [5.59, 11.29, 41.05], [2.24, 5.38, 41.05], [5.7, 7.39, 40.98], [3.12, 7.04, 40.9], [2.97, 1.77, 40.81], [1.25, 1.39, 40.06], [3.87, 9.7, 39.74], [0.93, 5.17, 39.52], [4.19, 1.68, 39.2], [0.02, 1.3, 38.45], [0.18, 7.83, 38.36], [2.75, 7.49, 38.27], [2.65, 3.59, 38.22], [5.18, 9.49, 38.22], [2.76, 11.5, 38.15], [0.18, 11.15, 38.07], [0.03, 5.88, 37.98], [4.19, 5.5, 37.23], [0.93, 2.01, 36.91], [3.84, 9.28, 36.76], [1.3, 5.79, 36.35], [3.02, 5.35, 35.6], [2.98, 0.02, 35.53], [5.63, 11.54, 35.41], [5.43, 7.65, 35.48], [2.26, 1.77, 35.42], [5.81, 3.83, 35.26], [3.23, 3.39, 35.36], [2.78, 9.83, 35.27], [1.09, 9.37, 34.56], [4.01, 5.89, 33.98], [1.12, 1.78, 33.73], [4.04, 9.68, 33.74], [5.54, 9.4, 32.7], [0.57, 4.42, 32.54], [3.09, 3.74, 32.7], [2.64, 11.69, 32.78], [5.37, 5.9, 32.34], [2.45, 7.76, 32.53], [5.03, 7.66, 31.85], [0.24, 2.45, 32.15], [4.39, 1.6, 32.05], [1.13, 9.96, 31.75]], "relaxed_positions_A": [[0.82, 1.59, 7.03], [4.79, 10.03, 7.37], [3.76, 4.32, 7.03], [1.85, 7.67, 7.37], [1.24, 9.85, 7.33], [4.61, 2.26, 7.5], [4.18, 7.85, 7.33], [1.67, 3.64, 7.5], [0.28, 0.32, 8.92], [3.23, 5.58, 8.93], [0.26, 6.09, 9.16], [3.19, 11.62, 9.16], [4.49, 7.27, 9.3], [1.43, 4.41, 9.43], [4.36, 1.49, 9.43], [1.54, 10.44, 9.3], [5.47, 9.19, 9.44], [0.03, 3.01, 9.94], [2.97, 2.89, 9.94], [2.53, 8.52, 9.44], [1.24, 1.54, 11.42], [4.63, 10.25, 11.43], [4.18, 4.36, 11.42], [1.69, 7.46, 11.43], [1.18, 10.56, 11.36], [4.71, 1.02, 11.44], [4.12, 7.15, 11.36], [1.77, 4.88, 11.44], [0.18, 2.82, 13.2], [5.7, 8.99, 13.2], [2.76, 8.72, 13.2], [3.12, 3.09, 13.2], [1.42, 4.43, 13.47], [4.46, 7.37, 13.47], [1.52, 10.34, 13.47], [4.36, 1.47, 13.47], [0.0, 5.9, 13.65], [2.94, 0.0, 13.65], [0.0, 0.0, 13.86], [2.94, 5.9, 13.86], [1.19, 1.45, 15.52], [4.69, 10.35, 15.52], [4.13, 4.45, 15.52], [1.75, 7.35, 15.52], [1.32, 9.95, 15.52], [4.56, 1.86, 15.52], [4.26, 7.76, 15.52], [1.62, 4.04, 15.52], [0.0, 0.0, 17.17], [2.94, 5.9, 17.17], [0.0, 5.9, 17.38], [2.94, 0.0, 17.38], [4.46, 7.37, 17.56], [1.42, 4.43, 17.56], [4.36, 1.47, 17.56], [1.52, 10.34, 17.56], [5.7, 8.99, 17.83], [0.18, 2.82, 17.83], [3.12, 3.09, 17.83], [2.76, 8.72, 17.83], [1.23, 1.52, 19.61], [4.65, 10.28, 19.61], [4.17, 4.38, 19.61], [1.71, 7.42, 19.61], [1.18, 10.69, 19.61], [4.7, 1.11, 19.61], [4.12, 7.01, 19.61], [1.76, 4.79, 19.61], [0.18, 2.82, 21.4], [5.7, 8.99, 21.4], [2.76, 8.72, 21.4], [3.12, 3.09, 21.4], [1.42, 4.43, 21.66], [4.46, 7.37, 21.66], [1.52, 10.34, 21.66], [4.36, 1.47, 21.66], [0.0, 5.9, 21.84], [2.94, 0.0, 21.84], [0.0, 0.0, 22.05], [2.94, 5.9, 22.05], [1.19, 1.45, 23.71], [4.69, 10.35, 23.71], [4.13, 4.45, 23.71], [1.75, 7.35, 23.71], [1.32, 9.95, 23.71], [4.56, 1.86, 23.71], [4.26, 7.76, 23.71], [1.62, 4.04, 23.71], [0.0, 0.0, 25.37], [2.94, 5.9, 25.37], [0.09, 5.96, 25.67], [2.98, 0.0, 25.55], [4.46, 7.34, 25.75], [1.44, 4.37, 25.75], [4.4, 1.49, 25.76], [1.56, 10.38, 25.72], [5.73, 8.94, 26.07], [0.17, 2.84, 25.91], [3.16, 3.14, 25.96], [2.77, 8.71, 26.01], [1.21, 1.34, 28.25], [4.7, 10.28, 27.82], [4.24, 4.12, 27.86], [1.6, 7.41, 27.6], [1.28, 10.67, 27.74], [4.61, 1.54, 27.87], [4.08, 6.94, 27.8], [1.74, 4.71, 27.87], [0.33, 2.77, 30.17], [5.78, 8.8, 29.26], [2.86, 8.7, 29.8], [3.11, 3.1, 29.81], [1.5, 4.53, 29.82], [4.43, 7.33, 29.76], [1.44, 10.2, 29.8], [4.32, 1.37, 29.99], [5.74, 5.74, 30.02], [2.81, 0.01, 30.04], [5.81, 11.76, 29.76], [2.85, 5.85, 30.63], [1.29, 0.75, 50.59], [3.89, 8.74, 50.27], [5.47, 8.54, 49.46], [0.13, 3.26, 49.51], [2.63, 2.69, 49.81], [2.64, 10.8, 49.62], [5.29, 4.89, 49.24], [2.57, 6.86, 49.41], [-0.03, 6.61, 49.25], [-0.03, 1.25, 49.41], [4.2, 0.91, 48.53], [0.93, 9.16, 48.34], [3.64, 4.63, 48.15], [1.22, 1.24, 47.57], [2.93, 0.79, 46.96], [3.0, 7.27, 46.85], [5.59, 6.98, 46.61], [5.52, 3.02, 46.73], [2.19, 8.97, 46.75], [5.67, 11.03, 46.7], [3.07, 10.63, 46.59], [2.89, 5.3, 46.52], [1.2, 4.97, 45.7], [3.83, 1.46, 45.4], [0.88, 8.73, 45.2], [4.14, 5.25, 44.89], [-0.03, 4.86, 44.13], [0.13, 11.39, 44.04], [2.7, 11.05, 43.96], [2.59, 7.16, 43.9], [5.13, 1.25, 43.9], [2.7, 3.26, 43.84], [0.13, 2.91, 43.75], [-0.03, 9.44, 43.66], [4.14, 9.06, 42.91], [0.88, 5.57, 42.59], [3.82, 1.04, 42.37], [1.2, 9.36, 42.05], [2.91, 8.98, 41.3], [3.07, 3.7, 41.21], [5.64, 3.36, 41.12], [5.53, 11.27, 41.07], [2.19, 5.36, 41.07], [5.64, 7.37, 41.0], [3.07, 7.02, 40.92], [2.91, 1.75, 40.83], [1.2, 1.37, 40.08], [3.82, 9.68, 39.76], [0.88, 5.15, 39.54], [4.14, 1.67, 39.22], [-0.03, 1.28, 38.47], [0.13, 7.81, 38.38], [2.7, 7.47, 38.29], [2.59, 3.57, 38.24], [5.13, 9.48, 38.24], [2.7, 11.48, 38.17], [0.13, 11.14, 38.09], [-0.03, 5.86, 38.0], [4.14, 5.48, 37.25], [0.88, 1.99, 36.93], [3.8, 9.25, 36.76], [1.23, 5.76, 36.39], [2.95, 5.35, 35.62], [2.95, 0.01, 35.56], [5.59, 11.53, 35.42], [5.38, 7.61, 35.46], [2.21, 1.76, 35.44], [5.74, 3.82, 35.29], [3.17, 3.38, 35.38], [2.74, 9.82, 35.28], [1.05, 9.38, 34.54], [3.89, 5.93, 34.02], [1.06, 1.75, 33.76], [4.02, 9.7, 33.74], [5.55, 9.4, 32.75], [0.51, 4.39, 32.65], [3.07, 3.79, 32.73], [2.62, 11.7, 32.79], [5.45, 5.88, 32.15], [2.46, 7.76, 32.55], [5.05, 7.67, 31.87], [0.22, 2.44, 32.15], [4.35, 1.63, 32.04], [1.11, 9.96, 31.74]], "largest_force_eV_per_A": 0.077}, "notes_on_the_results": {"warnings": ["BaZnO₂'s bare levels, and so the dipole, are those of its partly filled plane, and may be far from a real surface's. So may the line-up, where the crystals hardly bond."]}, "run_times": ["structure search with the learned potential PET-MAD and D3 (204 atoms): 737 s on 16 vCPUs (AMD EPYC).", "r²SCAN+rVV10 potentials and edges of a bulk crystal in our DFT code, 2 runs (12 to 40 atoms): 10 to 16 s each on 16 vCPUs (Intel Xeon).", "HSE06 band edges of a bulk crystal in our DFT code (40 atoms): 50 s on 60 vCPUs (AMD EPYC).", "HSE06 band edges of a bulk crystal in our DFT code (12 atoms): 13 s on 16 vCPUs (AMD EPYC).", "r²SCAN+rVV10 relaxation of a slab in our DFT code, 7 runs (84 to 204 atoms): 118 to 1,094 s each on 16 vCPUs (AMD EPYC, Intel Xeon).", "r²SCAN+rVV10 single point of a slab in our DFT code, 7 runs (84 to 204 atoms): 59 to 385 s each on 16 vCPUs (AMD EPYC, Intel Xeon)."]}